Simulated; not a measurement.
{"property": "cleavage", "host": "Cu2O", "host_structure": "cuprite", "plane": "(1 0 0)", "series": ["The cleavage of cuprite Cu2O", "The cleavage of cuprite crystals on (1 0 0)"], "definition": "The work of separation is the energy to part the crystal at a cut, per unit area, and so is the sum of the two new faces' energies. The rigid one moves the two sides apart with no atom relaxed, and the traction is its slope with the opening. The cut is the one with the lowest relaxed work that was found in the plane's own cell, and the lowest work also counts any wider cell that was searched. Griffith's toughness is the stress intensity at which a sharp mode-I crack on this plane releases the lowest work, by anisotropic elasticity in plane strain. It is given as a range over the directions of the crack's front. It leaves out lattice trapping and plastic flow, so a ductile metal's real toughness is far higher. The z axis is the plane's normal, so a slab's upper face is (1 0 0).", "method": "r²SCAN in VASP 6.6.1 (a patched build), on 24 atoms that are 17.0 Å thick, in a cell of 4.25 × 4.25 Å, with about 12.5 Å of vacuum once they're apart. The learned potential PET-MAD ranked 2 cuts of the plane's own cell, and searched the lowest for other forms, in 90 relaxations from shakes and bursts of heat. It searched 2 doubled cells and the 2×2 one likewise, for reconstructions and stepped cuts, in 3933 more. r²SCAN then relaxed the starts that are listed, and every value and structure here is DFT's. No atom was added or removed, and a reconstruction of a longer period would be missed. Forms in which N or O pairs as in a molecule were left out, where there was any other. Proposed forms in which a layer peels off were left out, since in a metastable crystal they begin another phase. So were clean faces on which the search's heat or hard shakes had put an atom on another element's site, or sunk one metal below another, which takes diffusion. The slab's middle, with 8 of its atoms, was held as in the crystal. The rest was relaxed on 16 k-points, and the energy is on 32 k-points, with Gaussian smearing of 0.07 eV and, where its faces differ, a dipole correction. A relaxation had that only if the slab has a gap and its two vacuum levels differ by over 1 eV. The closed cell has the same points in the plane, and its cut was opened by lengthening its third vector. All values are from plane waves to 600 eV and the PAW datasets Cu_GW and O_GW_new. Stresses were corrected for the basis's Pulay stress. Moments, parallel on each face, were tried on the atoms that lose bonds, in the rigid cut and in any low slab with a gap under 0.6 eV. A magnetic state is given if it's over 4 meV lower, so where moments are just setting in, a traction can be too high by a few per cent of the peak. PBEsol and r²SCAN+rVV10 repeated the key energies, and the traction at r²SCAN's peak, as single points on its structures, strained to their own lattices, but for r²SCAN+rVV10, which is on r²SCAN's. HSE06 repeated the relaxed work on the unstrained structures and 16 k-points, with r²SCAN's change to the finer mesh added. The other functionals had the starting moments of r²SCAN's magnetic states, and tried no others. Bader's charges are from critic2. Neighbours are listed out to 2.24 Å, or to 1.22 times the nearest one's distance if that is more, and gaps are those on the k-mesh. There is no spin–orbit coupling, zero-point motion or temperature.", "known_errors": "On the cases calculated so far, the main method missed its check against published measurements, most of them taken from abstracts or at second hand: Griffith's toughness was off by 31% (0.18 MPa√m) at the median of 37 measured planes of brittle crystals, and too low in 25, and the order was right in 92% of the pairs whose measurements differ by over 30%. The plane of lowest toughness was one that is seen to cleave most readily in 36 of 47 crystals. In a sample of planes, a finer k-mesh or a thicker slab moved the work by under 1%, but by 3% where a face reconstructs deeply. Single points in a second code, our DFT code, on the same structures gave most works within 2%, and all within about 4%. With dispersion a slab still attracts its images: twice the vacuum raised such functionals' works by up to 0.013 J/m², which is 3% of a layered crystal's. A harder search of the wider cells was then added wherever a wider form competes, except in metallic elements, but such a plane may have a still lower one. The traction is that of the cut of the lowest rigid work, and on the learned potential another cut's peak is over 10% lower in 4% of planes.", "doubts": ["Some of these results are doubtful; see the notes after them."], "rigid_work_of_separation_J_per_m2": {"r2SCAN": 4.11, "PBEsol": 4.06, "r2SCAN+rVV10": 4.55}, "relaxed_work_of_separation_J_per_m2": {"r2SCAN": 2.94, "PBEsol": 2.78, "r2SCAN+rVV10": 3.32, "HSE06": 2.86}, "relaxed_work_of_separation_in_a_wider_cell_J_per_m2": {"r2SCAN": 1.932, "PBEsol": 1.746, "r2SCAN+rVV10": 2.32}, "agreement_on_the_lowest_work": "The methods span 0.574 J/m², or 29% of their mean size.", "peak_traction_GPa": {"r2SCAN": 24.8, "PBEsol": 25.0, "r2SCAN+rVV10": 26.1}, "agreement_on_the_traction": "The methods span 1.3 GPa, or 5% of their mean size.", "opening_at_the_peak_r2SCAN_ang": 0.6, "Griffith_toughness_r2SCAN_MPa_sqrt_m": [0.237, 0.239], "stiffness_along_the_normal_r2SCAN_GPa": 138, "cut": {"bonds_broken_in_the_cell": "2 Cu–O of 1.84 Å", "outermost_atoms": "1 Cu on both faces", "shape": "it shares one atomic plane's atoms between the sides", "bonds_broken_per_nm2": 11.1, "rigid_work_per_broken_bond_r2SCAN_eV": 2.32}, "perfect_crystal_r2SCAN": {"space_group": "Pn-3m (224)", "conventional_cell_to_which_the_indices_refer": {"a_ang": 4.247}, "gap_eV": 0.79, "atoms": [{"element": "O", "neighbours_ang": "4 Cu at 1.839", "bader_charge_e": -1.11}, {"element": "Cu", "neighbours_ang": "2 O at 1.839", "bader_charge_e": 0.56}]}, "rigid_opening_r2SCAN": {"columns": ["opening_ang", "energy_J_per_m2", "traction_GPa", "gap_eV"], "rows": ["0 | 0.0 | -0.03 | 0.79", "0.15 | 0.092 | 11.8 | 0.75", "0.3 | 0.328 | 19.5 | 0.68", "0.45 | 0.654 | 23.3 | 0.59", "0.6 | 1.019 | 24.8 | 0.47", "0.8 | 1.504 | 23.5 | 0.29", "1.05 | 2.049 | 19.9 | 0.1", "1.4 | 2.638 | 14.0 | 0.0", "1.9 | 3.185 | 8.45 | 0.0", "2.6 | 3.626 | 4.7 | 0.0", "3.6 | 3.937 | 1.95 | 0.0", "apart | 4.115 | – | 0.02"]}, "starts_on_the_coarser_mesh_r2SCAN": [{"start": "the rigid cut", "work_J_per_m2": 2.94, "ended": "as the one given"}, {"start": "the rigid cut", "cut": {"bonds_broken_in_the_cell": "2 Cu–O of 1.84 Å", "outermost_atoms": "2 Cu on the upper face and 1 O on the lower", "gap_between_its_atomic_planes_ang": 1.06}, "work_J_per_m2": 3.09}, {"start": "a trial of moments", "cut": {"bonds_broken_in_the_cell": "2 Cu–O of 1.84 Å", "outermost_atoms": "2 Cu on the upper face and 1 O on the lower", "gap_between_its_atomic_planes_ang": 1.06}, "work_J_per_m2": 3.03}, {"start": "a shake of the best", "work_J_per_m2": 2.94}, {"start": "the potential's lowest", "cells": 4, "cut": "another, which is stepped", "work_J_per_m2": 1.93, "ended": "as the one given"}, {"start": "the potential's lowest", "cells": 4, "cut": "another, which is stepped", "work_J_per_m2": 1.96}, {"start": "a trial of moments", "cells": 4, "cut": "another, which is stepped", "work_J_per_m2": 1.94}, {"start": "a shake of the best", "cells": 4, "cut": "another, which is stepped", "work_J_per_m2": 1.93}], "relaxed_slab_r2SCAN": {"slab_gap_eV": 0.49, "ionisation_energy_of_the_highest_filled_level_which_may_be_a_surface_state_eV": 4.59, "outermost_atoms_of_either_face": [{"element": "Cu", "depth_ang": 0.0, "moved_outwards_ang": -0.83, "moved_sideways_ang": 0.01, "neighbours_ang": "1 O at 1.848", "bader_charge_e": 0.44}, {"element": "O", "depth_ang": 0.21, "moved_outwards_ang": 0.02, "moved_sideways_ang": 0.34, "neighbours_ang": "2 Cu at 1.831, 1 Cu at 1.848", "bader_charge_e": -1.01}, {"element": "Cu", "depth_ang": 1.31, "moved_outwards_ang": -0.02, "moved_sideways_ang": 0.18, "neighbours_ang": "1 O at 1.831, 1 O at 1.871", "bader_charge_e": 0.56}, {"element": "O", "depth_ang": 2.35, "moved_outwards_ang": 0.01, "moved_sideways_ang": 0.0, "neighbours_ang": "2 Cu at 1.841, 2 Cu at 1.871", "bader_charge_e": -1.1}], "structure": {"cell_ang": [[4.247, 0.0, 0.0], [0.0, 4.247, 0.0], [0.0, 0.0, 29.5]], "atoms_ang": ["O -2.126 -2.122 9.426", "Cu -3.190 -1.057 7.079", "Cu -1.065 -3.182 10.491", "O -0.241 0.241 7.290", "Cu -1.150 -0.907 8.389", "Cu -3.340 -3.097 8.389", "O -2.124 -2.124 13.682", "Cu -3.179 -1.068 10.509", "Cu -1.062 -3.185 14.744", "O -0.001 0.001 11.559", "Cu -1.062 -1.062 12.621", "Cu -3.185 -3.185 12.621", "O -2.125 -2.122 17.929", "Cu -3.185 -1.062 14.744", "Cu -1.056 -3.191 18.979", "O 0.000 0.000 15.806", "Cu -1.062 -1.062 16.868", "Cu -3.185 -3.185 16.868", "O -2.365 -1.882 22.198", "Cu -3.188 -1.059 18.997", "Cu -1.067 -3.180 22.409", "O -0.002 0.002 20.062", "Cu -1.216 -0.973 21.099", "Cu -3.274 -3.031 21.099"]}}, "slab_in_the_wider_cell_r2SCAN": {"cell": "8.49 × 8.49 Å", "sort": "a stepped cut, which shares the atoms otherwise between the sides", "slab_gap_eV": 0.17, "ionisation_energy_of_the_highest_filled_level_which_may_be_a_surface_state_eV": {"upper_face": 5.3, "lower_face": 5.24}, "outermost_atoms_of_the_upper_face": [{"element": "Cu", "depth_ang": 0.0, "neighbours_ang": "1 O at 1.829, 1 O at 1.869", "bader_charge_e": 0.59}, {"element": "O", "depth_ang": 0.12, "neighbours_ang": "3 Cu at 1.870, 1 Cu at 1.990", "bader_charge_e": -1.08}, {"element": "O", "depth_ang": 0.25, "neighbours_ang": "1 Cu at 1.813, 1 Cu at 1.828, 1 Cu at 1.842", "bader_charge_e": -1.03}, {"element": "Cu", "depth_ang": 1.15, "neighbours_ang": "2 O at 1.871", "bader_charge_e": 0.63}, {"element": "Cu", "depth_ang": 1.31, "neighbours_ang": "1 O at 1.813, 1 O at 1.865", "bader_charge_e": 0.6}], "outermost_atoms_of_the_lower_face": [{"element": "O", "depth_ang": 0.0, "neighbours_ang": "2 Cu at 1.799, 1 Cu at 1.819", "bader_charge_e": -1.01}, {"element": "O", "depth_ang": 0.08, "neighbours_ang": "2 Cu at 1.792, 1 Cu at 1.826", "bader_charge_e": -1.01}, {"element": "Cu", "depth_ang": 0.44, "neighbours_ang": "2 O at 1.822", "bader_charge_e": 0.66}, {"element": "Cu", "depth_ang": 0.8, "neighbours_ang": "1 O at 1.794, 1 O at 1.852", "bader_charge_e": 0.59}, {"element": "Cu", "depth_ang": 0.9, "neighbours_ang": "1 O at 1.794, 1 O at 1.824", "bader_charge_e": 0.66}], "structure": {"cell_ang": [[8.494, 0.0, 0.0], [0.0, 8.494, 0.0], [0.0, 0.0, 30.6]], "atoms_ang": ["O -1.377 -1.394 6.842", "O -2.051 2.050 10.489", "O 2.305 -2.041 10.496", "O 1.996 2.113 10.564", "Cu -2.758 -0.593 7.659", "Cu -0.694 -2.789 7.732", "Cu -3.808 2.015 8.375", "Cu 0.925 0.781 9.576", "Cu -0.157 -0.082 7.197", "Cu 3.288 -3.195 11.547", "Cu 0.537 2.611 7.738", "Cu 3.127 1.100 11.604", "O 1.066 1.191 6.759", "O 0.134 4.257 8.489", "O 4.222 0.205 8.290", "O 4.503 3.839 8.559", "Cu -0.695 -1.048 9.609", "Cu -3.075 -3.439 9.534", "Cu -1.022 3.411 9.688", "Cu -1.454 1.150 8.841", "Cu 3.302 -0.824 9.525", "Cu 1.201 -3.183 9.561", "Cu 3.157 3.300 9.702", "Cu 2.590 0.691 7.563", "O -2.159 -2.081 10.422", "O -2.124 2.124 14.744", "O 2.124 -2.124 14.744", "O 2.124 2.124 14.744", "Cu -3.210 -1.092 11.554", "Cu -1.132 -3.127 11.538", "Cu -3.171 3.092 11.522", "Cu -0.974 0.950 11.466", "Cu 1.119 -1.024 11.472", "Cu 3.185 -3.185 15.806", "Cu 1.007 3.224 11.620", "Cu 3.185 1.062 15.806", "O 0.048 -0.054 12.622", "O -0.068 4.321 12.634", "O 4.240 0.010 12.608", "O 4.298 4.192 12.630", "Cu -1.062 -1.062 13.682", "Cu -3.185 -3.185 13.682", "Cu -1.062 3.185 13.682", "Cu -3.185 1.062 13.682", "Cu 3.185 -1.062 13.682", "Cu 1.062 -3.185 13.682", "Cu 3.185 3.185 13.682", "Cu 1.062 1.062 13.682", "O -2.124 -2.124 14.744", "O -1.947 1.931 19.005", "O 1.920 -1.936 19.004", "O 2.122 2.134 19.020", "Cu -3.185 -1.062 15.806", "Cu -1.062 -3.185 15.806", "Cu -3.185 3.185 15.806", "Cu -1.062 1.062 15.806", "Cu 1.062 -1.062 15.806", "Cu 3.117 -3.081 19.820", "Cu 1.062 3.185 15.806", "Cu 3.154 1.004 20.108", "O 0.000 0.000 16.868", "O 0.000 4.247 16.868", "O 4.247 0.000 16.868", "O 4.247 4.247 16.868", "Cu -1.071 -1.066 17.869", "Cu -3.174 -3.170 17.875", "Cu -0.982 3.091 17.932", "Cu -3.110 0.980 17.940", "Cu 3.084 -0.974 17.932", "Cu 0.973 -3.104 17.940", "Cu 3.170 3.175 17.918", "Cu 1.064 1.069 17.947", "O -2.118 -2.107 18.921", "O -2.333 2.008 23.198", "O 1.997 -2.322 23.201", "O 2.530 2.540 23.323", "Cu -3.161 -1.118 20.087", "Cu -1.128 -3.147 20.087", "Cu -3.093 3.127 19.821", "Cu -0.878 1.086 20.283", "Cu 1.074 -0.868 20.283", "Cu 2.360 -4.097 23.448", "Cu 0.993 3.169 20.108", "Cu 4.387 2.371 23.447", "O 0.221 0.232 21.512", "O -0.205 4.161 21.140", "O 4.147 -0.194 21.139", "O 4.342 4.354 20.673", "Cu -1.179 -1.167 21.722", "Cu -2.969 -2.958 21.710", "Cu -1.428 3.166 22.135", "Cu -2.999 0.710 22.073", "Cu 3.152 -1.418 22.136", "Cu 0.699 -2.986 22.075", "Cu 3.166 3.178 21.549", "Cu 1.421 1.431 22.300"]}}, "notes_on_the_results": {"doubts": ["HSE06 wasn't run in the wider cell."]}, "run_times": ["r²SCAN relaxation of the crystal, in VASP (6 atoms): 124 s on 16 vCPUs (AMD EPYC).", "a search of cuts and their faces on the learned potential PET-MAD (24 atoms): 232 s on 16 vCPUs (AMD EPYC).", "r²SCAN relaxation of a slab, in VASP, 3 runs (24 atoms): 1,144 to 1,571 s each on 16 vCPUs (AMD EPYC).", "r²SCAN trial of moments, in VASP (24 atoms): 820 s on 16 vCPUs (AMD EPYC).", "r²SCAN relaxation of a slab, from a shake, in VASP (24 atoms): 1,282 s on 16 vCPUs (AMD EPYC).", "r²SCAN single point of a slab, in VASP, 5 runs (24 atoms): 163 to 1,412 s each on 16 vCPUs (AMD EPYC, Intel Xeon).", "r²SCAN single point of the closed cell, in VASP, 2 runs (24 atoms): 102 to 203 s each on 16 vCPUs (AMD EPYC).", "r²SCAN single point of a partly opened cut, in VASP, 10 runs (24 atoms): 143 to 311 s each on 16 vCPUs (AMD EPYC, Intel Xeon).", "PBEsol relaxation of the crystal, in VASP (6 atoms): 32 s on 16 vCPUs (Intel Xeon).", "PBEsol single point of the closed cell, in VASP (24 atoms): 72 s on 16 vCPUs (AMD EPYC).", "PBEsol single point of a slab, in VASP, 2 runs (24 atoms): 254 to 267 s each on 16 vCPUs (AMD EPYC).", "PBEsol single point of a partly opened cut, in VASP (24 atoms): 104 s on 16 vCPUs (AMD EPYC).", "r²SCAN+rVV10 single point of the closed cell, in VASP (24 atoms): 170 s on 16 vCPUs (Intel Xeon).", "r²SCAN+rVV10 single point of a slab, in VASP, 2 runs (24 atoms): 511 to 1,148 s each on 16 vCPUs (AMD EPYC, Intel Xeon).", "r²SCAN+rVV10 single point of a partly opened cut, in VASP (24 atoms): 257 s on 16 vCPUs (Intel Xeon).", "HSE06 single point of the closed cell, in VASP (24 atoms): 1,094 s on 32 vCPUs (Intel Xeon).", "HSE06 single point of a slab, in VASP (24 atoms): 2,797 s on 32 vCPUs (AMD EPYC).", "a search of faces in a wider cell on the learned potential PET-MAD, 6 runs (48 to 96 atoms): 1,239 to 13,943 s each on 16 vCPUs (AMD EPYC, Intel Xeon).", "r²SCAN relaxation of a slab, in VASP, 9 runs (96 atoms): 2,863 to 18,169 s each on 32 vCPUs (AMD EPYC, Intel Xeon).", "r²SCAN trial of moments, in VASP, 2 runs (96 atoms): 9,598 to 17,252 s each on 32 vCPUs (AMD EPYC).", "r²SCAN relaxation of a slab, from a shake, in VASP (96 atoms): 7,854 s on 32 vCPUs (Intel Xeon).", "r²SCAN single point of a slab, in VASP, 2 runs (96 atoms): 4,375 to 9,532 s each on 32 vCPUs (AMD EPYC, Intel Xeon).", "PBEsol single point of a slab, in VASP, 2 runs (96 atoms): 3,458 to 4,874 s each on 32 vCPUs (AMD EPYC, Intel Xeon).", "r²SCAN+rVV10 single point of a slab, in VASP, 2 runs (96 atoms): 3,505 to 7,787 s each on 32 vCPUs (AMD EPYC, Intel Xeon).", "r²SCAN phonons and stiffness of the unstrained crystal, in VASP (24 atoms): 298 s on 32 vCPUs (Intel Xeon)."]}